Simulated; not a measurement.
{"formula": "La8RhPd2", "space_group": "C2/m", "property": "Bader charges", "method": {"name": "r²SCAN, with Bader's analysis of the density", "program": "our DFT code", "known_error": "In our tests on over 100 crystals, our DFT code's and VASP's mean charges of an element differed by 0.01 e in the median, and by about 0.3 e at most, in perchlorates, where our DFT code's match a calculation with all the electrons."}, "notes": ["Sites are numbered by element in the order of the structure's list, and are given only where an element's atoms differ by 0.05 e or more.", "A Bader charge is not an oxidation state: in a salt it's usually smaller, and in an alloy it also counts how the atoms share the space.", "Our own script averages the atoms' charges, and gives any maximum of the density on a bond between two like atoms of a non-metal or metalloid to those atoms.", "The remaining notes are on the crystal's structure and ground state.", "r²SCAN can give a metal moments that are too large, or that the real one lacks, and can choose the wrong order."], "caution": "Some of these results are doubtful; see the notes after them.", "values": {"mean_charges_e": null}, "structure": {"cell": {"a": 19.169, "b": 4.015, "c": 9.339, "beta": 94.22}, "sites": [["La", "4i", 0.0946, 0, 0.5351], ["La", "4i", 0.1571, 0, 0.9799], ["La", "4i", 0.2786, 0, 0.6652], ["La", "4i", 0.4907, 0, 0.793], ["Rh", "2a", 0, 0, 0], ["Pd", "4i", 0.3313, 0, 0.2605]], "relaxed_in": "r²SCAN", "starting_structure": "a guess, made by putting other elements into a known structure and scaling its cell"}, "ground_state": {"method": "r²SCAN", "program": "our DFT code", "energy_above_hull_meV_per_atom": 36, "magnetic_order": "ferromagnetic", "kind_of_order_is_decided_in_this_method": false}, "notes_on_the_results": {"notes": ["A run for this analysis departs from the ground state's: a moment differs by 0.29 μB. So one of the two isn't converged, or they are in different states. For that reason its figures, which follow, don't count as the crystal's values.", "Bader charges, in e, as each element's mean: La +0.68, Rh −1.82 and Pd −1.81.", "Where an element's atoms differ, their charges by site are: La1 +0.34, La2 +1.02, La3 +0.48 and La4 +0.88.", "The atoms' regions have mean volumes, in Å³, of: La 32.8, Rh 31.2 and Pd 32.4.", "The remaining notes are on the crystal's structure and ground state.", "The magnetic order is undecided, since the lowest states are too close to rank with confidence."]}, "run_times": {"this_property": ["Our DFT code, r²SCAN single point with Bader charges (11 atoms, 270 k-points, spin-polarised): 4.0 min on 16 vCPUs (AMD EPYC)."]}}